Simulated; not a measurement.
{"property": "segregation of a dopant, solute or vacancy to a planar fault", "host": "ZnS", "host_structure": "zinc-blende", "fault": "intrinsic stacking fault on (1 1 1)", "guest": "As on a site of S, at a charge of −1", "series": ["Guests on sites of S at the intrinsic stacking fault on (1 1 1) in zinc-blende ZnS"], "definition": "A segregation energy is that of the cell with the guest at a site, less that with it at the reference, 12.1 Å from the fault's middle. A negative one means that the fault binds the guest. The cell has a uniform background of opposite charge, and no free carriers. The record is for this charge alone, which needn't be the stable one. The fault is polar: in r²SCAN an electron's potential energy steps by +0.022 eV across it, as the height rises towards the cation face. So a negative guest lies 0.022 eV higher anywhere above the fault, until free carriers screen the step. Its energies are shifted to count from the crystal on the other side, with the repeated cell's own field taken out. Every method takes r²SCAN's step, so they agree more than they otherwise would.", "method": "r²SCAN, with plane waves and PAW, in a fixed periodic cell of 192 sites, in which the faults lie 25 Å apart and the guest 13.2 Å from its images. The learned potential PET-MAD, which knows no charge, relaxed 24 starts, with the guest or its neighbours pushed off each site. r²SCAN relaxed every atom, from each ideal site, shaken and without symmetry. The plane waves faded out smoothly about a cutoff of 390 eV, with Gaussian smearing of 0.01 eV, and energies are taken to zero width. The k-mesh was 2×2×1, shifted off Γ. The DFT code's search for lower electronic states ran on each final structure, and included magnetic ones. HSE06 and PBEsol repeated the main sites as single points on r²SCAN's structures, at 300 and 300 eV. The structures were scaled by 0.994 for PBEsol, which brings the pure host to that functional's own volume. There is no spin–orbit coupling, and no vibration or temperature. Neighbours are listed out to 2.85 Å, or to 1.22 times the nearest one's distance if that is more.", "known_errors": "No segregation energy has been checked against a measurement. Wider or longer cells moved ten guests' energies by 0.003 eV (3%) on average, and at most by 0.019. A search with about three times the starts, and harder shakes, changed one of 32 cases drawn at random by over 0.01 eV: an interstitial H, by 0.08. None of those guests had a lone pair.", "segregation_energy_on_the_site_nearest_the_fault's_middle_eV": {"r2SCAN": 0.023, "HSE06": 0.021, "PBEsol": 0.022}, "agreement": "The methods agree on the sign. They span 0.002, or 9% of their mean size.", "lowest_site_near_the_fault": {"height_ang": -3.51, "segregation_energy_eV": {"r2SCAN": 0.004, "HSE06": 0.0, "PBEsol": 0.004}}, "sites": [{"height_ang": -0.39, "segregation_energy_eV": {"r2SCAN": 0.023, "HSE06": 0.021, "PBEsol": 0.022}, "r2SCAN": {"without_the_guest": {"stacking": "hexagonal", "neighbours_ang": "4 Zn at 2.337", "bader_charge_e": -0.98}, "neighbours_ang": "4 Zn at 2.337", "move_off_the_site_ang": 0.0, "bader_charge_e": -0.85, "gap_on_a_mesh_that_misses_the_band_edges_eV": 2.56}}, {"height_ang": 2.73, "segregation_energy_eV": {"r2SCAN": 0.029, "HSE06": 0.031, "PBEsol": 0.027}, "r2SCAN": {"without_the_guest": {"stacking": "hexagonal", "neighbours_ang": "4 Zn at 2.335", "bader_charge_e": -0.97}, "neighbours_ang": "3 Zn at 2.334, 1 Zn at 2.339", "move_off_the_site_ang": 0.01, "bader_charge_e": -0.84, "gap_on_a_mesh_that_misses_the_band_edges_eV": 2.56}}, {"height_ang": -3.51, "segregation_energy_eV": {"r2SCAN": 0.004, "HSE06": 0.0, "PBEsol": 0.004}, "r2SCAN": {"without_the_guest": {"stacking": "cubic", "neighbours_ang": "4 Zn at 2.336", "bader_charge_e": -0.97}, "neighbours_ang": "4 Zn at 2.335", "move_off_the_site_ang": 0.0, "bader_charge_e": -0.84, "gap_on_a_mesh_that_misses_the_band_edges_eV": 2.59}}, {"height_ang": 5.84, "segregation_energy_eV": {"r2SCAN": 0.021}, "r2SCAN": {"without_the_guest": {"stacking": "cubic", "neighbours_ang": "4 Zn at 2.334", "bader_charge_e": -0.97}, "neighbours_ang": "4 Zn at 2.333", "move_off_the_site_ang": 0.01, "bader_charge_e": -0.84, "gap_on_a_mesh_that_misses_the_band_edges_eV": 2.58}}, {"height_ang": -9.74, "segregation_energy_eV": {"r2SCAN": 0.0}, "r2SCAN": {"without_the_guest": {"stacking": "cubic", "neighbours_ang": "4 Zn at 2.334", "bader_charge_e": -0.97}, "neighbours_ang": "4 Zn at 2.333", "move_off_the_site_ang": 0.0, "bader_charge_e": -0.84, "gap_on_a_mesh_that_misses_the_band_edges_eV": 2.63}}, {"height_ang": 12.07, "role": "the reference", "stands_at_eV": 0.022, "r2SCAN": {"without_the_guest": {"stacking": "cubic", "neighbours_ang": "4 Zn at 2.334", "bader_charge_e": -0.97}, "neighbours_ang": "4 Zn at 2.333", "move_off_the_site_ang": 0.0, "bader_charge_e": -0.84, "gap_on_a_mesh_that_misses_the_band_edges_eV": 2.62}}], "clean_fault_r2SCAN": {"energy_mJ_per_m2": 12.4, "expansion_along_the_normal_ang": 0.019, "volume_for_each_site_ang3": 19.59}, "perfect_crystal_r2SCAN": {"space_group": "F-43m (216)", "unstrained_cell_to_which_the_indices_refer": {"a_ang": 5.39, "b_ang": 5.39, "c_ang": 5.39, "alpha": 90.0, "beta": 90.0, "gamma": 90.0}, "bulk_modulus_at_fixed_shape_and_sites_GPa": 79, "unstrained_gap_eV": 2.71}, "structures_r2SCAN": {"about": "The atoms are those nearest the guest, in Å from it, with z along the fault's normal.", "cell_ang": [[11.435, -6.602, 0.0], [0.0, 13.203, 0.0], [0.0, 0.0, 24.915]], "at_a_height_of_-0.39_ang": ["As 0.000 0.000 0.000", "Zn 1.904 1.100 0.787", "Zn 0.000 -2.199 0.786", "Zn -1.904 1.100 0.787", "Zn 0.000 0.000 -2.339", "Zn 0.000 0.000 3.851", "S 1.939 3.330 0.006", "S 3.853 0.014 0.006", "S -1.915 -3.344 0.006", "S 1.915 -3.344 0.006", "S -3.853 0.013 0.006", "S -1.938 3.330 0.006", "S 1.930 1.114 3.158", "S 0.000 -2.229 3.158", "S -1.930 1.114 3.158", "S 1.922 1.109 -3.168", "S 0.000 -2.219 -3.169", "S -1.921 1.109 -3.169"], "at_the_reference": ["As 0.000 0.000 0.000", "Zn -1.906 -1.101 0.773", "Zn 0.000 2.201 0.773", "Zn 1.906 -1.100 0.773", "Zn 0.000 0.000 -2.335", "S 1.918 3.341 0.002", "S 3.853 -0.009 0.002", "S -1.934 -3.332 0.002", "S 1.935 -3.332 0.002", "S -3.853 -0.009 0.002", "S -1.918 3.341 0.002", "S -1.935 -1.117 3.145", "S 0.000 2.234 3.145", "S 1.935 -1.117 3.145", "S -1.922 1.110 -3.158", "S 1.923 1.110 -3.158", "S 0.000 -2.220 -3.159"]}, "run_times": ["r²SCAN relaxation of the perfect crystal, in the DFT code (2 atoms): 7 s on 8 vCPUs (AMD EPYC).", "r²SCAN relaxation of a fault, with single points of it and of the perfect crystal, in the DFT code, 2 runs (16 to 28 atoms): 29 to 82 s each on 16 vCPUs (AMD EPYC).", "a search of a guest's sites and forms on the learned potential PET-MAD (192 atoms): 74 s on 16 vCPUs (Intel Xeon).", "r²SCAN runs of the wide cell without a guest, in the DFT code, 2 runs (192 atoms): 29 to 81 s each on 16 vCPUs (AMD EPYC, AMD EPYC 9755).", "r²SCAN relaxation and single point of a guest at one site, in the DFT code, 6 runs (192 atoms): 508 to 552 s each on 16 vCPUs (AMD EPYC 9755, Intel Xeon 6975P-C).", "HSE06 single points on r²SCAN's structures, in the DFT code (192 atoms): 70 s on one H100.", "PBEsol search for the perfect crystal's volume, in the DFT code (2 atoms): 4 s on 8 vCPUs (AMD EPYC).", "PBEsol single points on r²SCAN's structures, in the DFT code, 4 runs (192 atoms): 178 to 205 s each on 16 vCPUs (AMD EPYC 9755)."]}